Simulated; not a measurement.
{"formula": "FrCaAlF6", "space_group": "Imma", "property": "orbital make-up of the electronic states", "method": {"name": "r²SCAN, with Löwdin's projections of the states", "program": "our DFT code", "known_error": "In our tests on 61 crystals, our DFT code and VASP agreed within 0.05 eV on a centre and 1 point on a share nine times in ten, but another choice of orbitals often changes a share by 10 to 60% of itself, and typically moves a centre by 0.1 eV, or by 0.3 for an early metal's d and 0.7 for a metal's p."}, "notes": ["Our DFT code projects the states on free atoms' orbitals, made orthogonal by Löwdin's method, and our own script averages over energy, so counts and shares are approximate.", "A shell's centre is the mean energy of the middle 80% of its filled states, over all its element's atoms, and its marks are the means around their 10% and 90% points. Its count includes its share of the bonds, so a formally empty shell has one too.", "What a shell has below the lowest energy that is counted, as in the 2s bands of N, O and F, is left out, so its count can be short.", "Energies are from the valence-band top, and states are counted down to −12 eV. A shell may have gaps between its marks, so its centre is a mean and needn't be a level. Weight in a distant band can pull a mark far out, and the centre too.", "The shares of the highest filled and the lowest empty state are means over any states that are degenerate with them. Those within 0.3 eV can differ, since a flatter band nearby can outweigh that state.", "The empty d shell of Ca is projected on for the shares, and not for the counts.", "The d shell of Ca is wide enough to take in part of the neighbours' states, so its weight in the filled states can be too high.", "The values leave out spin–orbit coupling.", "The remaining notes are on the crystal's structure and ground state.", "Nearly all the compounds of Fr from which the hull is built are copies of like elements' compounds, so a missing competing phase is likelier than usual.", "The gap of a halide in r²SCAN is typically 25 to 35% too narrow, by our tests."], "caution": "Some of these results are doubtful; see the notes after them.", "structure": {"cell": {"a": 7.278, "b": 7.85, "c": 10.4}, "sites": [["Fr", "4e", 0, 0.25, 0.6072], ["Ca", "4a", 0, 0, 0], ["Al", "4c", 0.25, 0.25, 0.25], ["F", "4e", 0, 0.25, 0.2677], ["F", "4e", 0, 0.25, 0.902], ["F", "16j", 0.2334, 0.0884, 0.1281]], "relaxed_in": "r²SCAN", "starting_structure": "a guess, made by putting other elements into another crystal's structure, with its cell estimated from like compounds, by learned potentials and a fit to DFT's volumes"}, "values": {"filled_shells": {"Al 3p": {"electrons_per_atom": 0.5, "centre_eV": -3.17, "lower_mark_eV": -4.7, "upper_mark_eV": -1.7}, "F 2p": {"electrons_per_atom": 5.7, "centre_eV": -1.4, "lower_mark_eV": -3.5, "upper_mark_eV": -0.2}}, "shares_within_0.3_eV_of_the_valence_band_top_percent": {"F 2p": 96, "Ca 3d": 1, "the rest": 3}, "shares_within_0.3_eV_of_the_conduction_band_bottom_percent": {"F 2p": 1, "the rest": 98}, "shares_of_the_highest_filled_state_percent": {"F 2p": 97, "the rest": 3}, "shares_of_the_lowest_empty_state_percent": {"the rest": 100}}, "ground_state": {"method": "r²SCAN", "program": "our DFT code", "energy_above_hull_meV_per_atom": 0, "magnetic_order": "none"}, "notes_on_the_results": {"notes": ["The rest of the states lies in shells that aren't named, such as most elements' outer s, or in no orbital, as between the atoms. At the conduction-band bottom it is so large that the named shells are a poor description. Most metals' empty p shells aren't projected on, so their neighbours' counts and shares take in part of that weight."]}, "run_times": {"this_property": ["Our DFT code, r²SCAN single point with density of states, 2 runs (18 atoms, 5×5×5 k-mesh, 10×10×10 k-mesh for the density of states): 70 to 74 s each on 16 vCPUs (Intel Xeon).", "Of these, the runs added for the analysis of the shells (methods run: r²SCAN) used 20 vCPU-minutes.", "Of these, the runs added for the analysis of the band edges (methods run: r²SCAN) used 19 vCPU-minutes.", "A calculation may also rest on runs that weren't added for it."]}}